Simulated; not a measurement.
{"material": "Pmmn Cu₃Sn(100) on I4/mmm Sr₄P₂O(101)", "family": "metals on semiconductors and insulators", "design": {"substrate": "Sr4P2O", "film": "Cu3Sn", "fit": 1}, "method": "One abrupt interface between two stoichiometric slabs in vacuum, at 0 K, with the film strained to the substrate. Indices are on the axes of each space group's standard setting. Each crystal was relaxed beforehand in r²SCAN+rVV10 in VASP. The learned potential PET-MAD ranked its faces and endings, and with D3 chose the arrangement, and but for magnetic metals and some other magnets set the film's thinning and inner displacements and each slab's far face, which DFT holds as they are. r²SCAN+rVV10 in our DFT code (PAW, 480 eV, dipole correction) relaxed up to 6 Å on each side of the interface, and the same atoms of each slab alone, for up to three pairs of endings. The values are those of the pair with the highest work of separation less the cost of its two cuts, which is the potential's less what the bare slabs gain in DFT. Band edges are those of the unstrained bulk crystals in HSE06, plus any spin–orbit shift from r²SCAN in VASP, lined up by the atoms' potentials in each slab's middle, and followed to the interface along any field there.", "check_against_measurements": {"summary": "The barriers were compared with published measurements on 249 pairs, whatever face was measured and with a pair's two barriers related by its measured gap, and were 0.45 eV off for electrons and 0.53 for holes (root mean square), with the largest misses on wide gaps. Their differences between two substrates under one metal beat predicting none, though for electrons only narrowly without the gaps of over 5 eV, but those between two metals on one substrate didn't: they were 0.44 eV off against 0.38, though 70% of those measured at 0.2 eV or more had the right sign. The works were compared with those of 62 pairs, mostly from liquid drops on ceramics or glass and then raised by 28% (the median by which the solid metals' calculated surface energies exceed their liquids' measured surface tensions), and were 0.76 J/m² too high on average, most of all on nitrides, SiC and diamond, and their differences were worse than predicting none (1.04 against 0.54 J/m²). The dipole is unchecked. Where two metals' barriers were calculated to differ by 0.65 eV or more, the measured difference was typically a third of that, so a ranking of metals is the calculation's, and may not hold in real contacts. The 25 electron barriers that were calculated at 0.6 eV or less, with 1.5 eV or more for holes, were 0.5 eV too low on average. About a fifth of the library was added after this comparison: most of its magnets, ordered alloys and semimetals, every crystal of over 24 atoms, and those with Pr, Nd or a noble gas. Eleven electron barriers with those metals, seven of them Cr's, were then 0.77 eV off, or 0.43 without Cr on BN, which was 2.2 eV too low. Three more were stopped unfinished.", "properties": {"electron barrier": {"bar": "missed, with an error in a change of substrate of 0.63 eV, against a bar of 0.40 and 1.31 for predicting no change", "least_change_taken_as_resolved": "0.65 eV"}, "hole barrier": {"bar": "missed, with an error in a change of substrate of 0.80 eV, against a bar of 0.40 and 1.71 for predicting no change", "least_change_taken_as_resolved": "0.8 eV"}}, "failed": {"a barrier's change between two metals on one substrate": "an error of 0.44 eV, against a bar of 0.40 and 0.38 for predicting no change", "work of separation": "an error in a change of 1.04 J/m², against a bar of 0.45 and 0.54 for predicting no change"}}, "known_limit": "Against measurements of liquid metals on crystals with a gap, this method's works of separation did worse than predicting no change. They are those of ideal, clean faces, and can be many times the measured ones, above all on diamond, SiC and nitrides. Our DFT code often warns that a k-mesh, which is shifted off Γ, lacks the crystal's symmetry. For 107 bulk crystals with that warning, the HSE06 gaps were within 0.1 eV of VASP's. Its effect on the slabs is untested.", "warnings": ["Nothing tests how far the two crystals would react in time, or whether this interface could be grown. Other faces, endings or oxygen contents can give very different values."], "caution": "Some of these results are doubtful; see the notes after them.", "substrate": {"formula": "Sr4P2O", "space_group": "I4/mmm", "lattice_lengths_A": [4.796, 4.796, 15.947], "face": "(101)", "cells_in_the_ending": 1, "outer_planes_before_relaxing": "Sr, P at 0.9 Å, Sr at 1.5 Å, P at 2.1 Å", "on_the_relaxed_bare_face": "each element's outermost atom lies at a depth of 0.0 Å for Sr, 0.7 Å for P and 3.1 Å for O", "hse06_gap_eV": 1.91, "r2scan_rvv10_gap_without_spin_orbit_coupling_eV": 1.52, "spin_orbit_coupling_included": true, "bare_ionisation_energy_eV": 3.08, "bare_electron_affinity_eV": 1.17}, "film": {"formula": "Cu3Sn", "space_group": "Pmmn", "lattice_lengths_A": [4.282, 5.459, 4.757], "face": "(100)", "cells_in_the_ending": 1, "outer_planes_before_relaxing": "Cu₃Sn, Cu₃Sn at 2.1 Å", "on_the_relaxed_bare_face": "each element's outermost atom lies at a depth of 0.0 Å for Sn and 0.3 Å for Cu", "note": "The lattice lengths are the unstrained crystal's, and the bare levels the strained film's.", "bare_work_function_eV": 4.75}, "fit": "3 cells of Cu₃Sn(100) on 2 of Sr₄P₂O(101), with [001] along [010], in 79.9 Å² and 142 atoms; the film is strained by +1.7% and +0.8% in the plane and −0.9% along its normal", "values": {"electron_barrier_eV": 0.74, "hole_barrier_eV": 1.16, "work_of_separation_J_per_m2": 1.23, "shortest_distance_across_A": 2.29, "interface_dipole_eV": 2.83}, "standard_errors": {}, "definitions": {"electron_barrier_eV": "The substrate's conduction edge less the Fermi level.", "hole_barrier_eV": "The Fermi level less the substrate's valence edge.", "work_of_separation_J_per_m2": "The energy to part the interface into two relaxed slabs, with the film still strained.", "shortest_distance_across_A": "The shortest distance between an atom of the substrate and one of the film.", "interface_dipole_eV": "How far joining raises the film's levels against the substrate's, from where a common vacuum level puts them."}, "search": ["the learned potential PET-MAD, with D3's dispersion, relaxed 32 placings of 2 pairs of endings, and has a work of separation of 1.31 J/m² for this one", "Sr₄P₂O ends, before relaxing and in one cell of its face, in Sr, P at 0.9 Å, Sr at 1.5 Å, P at 2.1 Å", "Cu₃Sn ends, before relaxing and in one cell of its face, in Cu₃Sn, Cu₃Sn at 2.1 Å"], "other_endings": ["in the same DFT with Sr₄P₂O ending in SrO, Sr at 0.8 Å, P at 1.7 Å, Sr at 2.3 Å, which ranks 0.34 J/m² behind: electron barrier 1.23 eV, hole barrier 0.67 eV, dipole +2.65 eV and work of separation 0.89 J/m², with a bare ionisation energy of 2.77 eV for Sr₄P₂O and Cu–O nearest across (its joined cell's furthest atom, of Cu, moved 1.41 Å; less sure, for a rearranged joined cell)"], "bonding": "shortest distance across 2.29 Å (Cu–P, the film's atom first); contacts within 1.17 times their covalent radii and 0.7 Å of both atoms' shortest: Cu–P 3.8 per nm² at 2.29–2.48 Å, Sn–P 1.3 per nm² at 2.64 Å, Cu–Sr 6.3 per nm² at 2.90–3.80 Å, Sn–Sr 5.0 per nm² at 3.22–3.46 Å", "structure": {"cell_A": [[4.796, 0.0, 0.0], [0.0, 16.653, 0.0], [0.0, 0.0, 48.0]], "symbols": "Sr O Sr P Sr P Sr Sr O Sr P Sr P Sr Sr O Sr P Sr P Sr Sr O Sr P Sr P Sr Sr O Sr P Sr P Sr Sr O Sr P Sr P Sr Sr O Sr P Sr P Sr Sr O Sr P Sr P Sr Sr O Sr P Sr P Sr Sr O Sr P Sr P Sr Cu Cu Cu Sn Cu Cu Cu Sn Cu Cu Cu Sn Cu Cu Cu Sn Cu Cu Cu Sn Cu Cu Cu Sn Cu Cu Cu Sn Cu Cu Cu Sn Cu Cu Cu Sn Cu Cu Cu Sn Cu Cu Cu Sn Cu Cu Cu Sn Cu Cu Cu Sn Cu Cu Cu Sn Cu Cu Cu Sn Cu Cu Cu Sn Cu Cu Cu Sn Cu Cu Cu Sn", "substrate_atoms": 70, "positions_from_the_learned_potential_A": [[2.39, 6.71, 6.64], [4.79, 7.31, 6.79], [2.39, 1.1, 7.92], [2.4, 4.09, 8.54], [0.0, 5.97, 8.84], [2.39, 8.3, 9.56], [4.79, 2.88, 10.55], [2.4, 5.6, 11.26], [4.8, 5.61, 11.26], [-0.0, 8.2, 12.05], [2.4, 2.77, 12.93], [-0.0, 4.83, 13.55], [2.4, 6.9, 14.17], [0.0, 1.47, 15.04], [2.4, 4.14, 15.84], [0.0, 4.14, 15.84], [-0.0, 6.82, 16.65], [2.4, 1.39, 17.52], [-0.0, 3.45, 18.14], [2.4, 5.52, 18.76], [0.0, 0.09, 19.63], [2.4, 2.76, 20.43], [0.0, 2.76, 20.43], [-0.0, 5.44, 21.24], [2.4, 0.01, 22.11], [0.0, 2.07, 22.73], [2.39, 4.17, 23.35], [2.39, 7.15, 24.26], [2.4, 1.37, 25.09], [0.0, 1.64, 25.18], [4.77, 4.14, 25.52], [4.75, 6.96, 26.45], [0.03, 1.02, 27.61], [2.41, 2.81, 28.2], [2.33, 5.82, 28.1], [4.79, 15.04, 6.64], [2.39, 15.64, 6.79], [4.79, 9.43, 7.92], [0.0, 12.42, 8.54], [2.4, 14.29, 8.84], [4.79, 16.62, 9.56], [2.4, 11.21, 10.55], [4.8, 13.93, 11.26], [2.4, 13.94, 11.26], [2.4, 16.52, 12.05], [4.8, 11.1, 12.93], [2.4, 13.16, 13.55], [0.0, 15.22, 14.17], [2.4, 9.8, 15.04], [-0.0, 12.47, 15.84], [2.4, 12.47, 15.84], [2.4, 15.14, 16.65], [4.8, 9.72, 17.52], [2.4, 11.78, 18.14], [0.0, 13.84, 18.76], [2.4, 8.42, 19.63], [-0.0, 11.09, 20.43], [2.4, 11.09, 20.43], [2.4, 13.76, 21.24], [4.8, 8.33, 22.11], [2.4, 10.4, 22.73], [4.8, 12.51, 23.24], [4.79, 15.37, 24.2], [0.0, 9.62, 25.02], [2.4, 9.73, 25.07], [2.4, 12.38, 25.54], [2.39, 15.34, 26.39], [2.43, 9.41, 27.68], [0.02, 11.38, 27.38], [4.77, 14.2, 28.05], [3.04, 11.26, 41.01], [0.9, 9.78, 41.03], [0.9, 7.18, 41.03], [3.28, 8.48, 41.36], [0.12, 8.48, 38.98], [2.43, 9.8, 39.0], [2.43, 7.15, 39.0], [0.04, 11.25, 39.01], [3.06, 11.25, 36.92], [0.91, 9.83, 36.9], [0.91, 7.12, 36.9], [3.29, 8.48, 36.85], [0.29, 8.45, 34.83], [2.39, 9.93, 34.83], [2.4, 6.97, 34.8], [0.01, 11.22, 34.85], [3.21, 11.27, 32.74], [0.94, 9.85, 32.72], [0.91, 7.13, 32.73], [3.34, 8.51, 32.81], [0.12, 8.65, 30.58], [2.45, 9.99, 30.73], [2.37, 7.43, 30.66], [0.05, 11.25, 30.04], [3.04, 5.7, 41.01], [0.9, 4.23, 41.03], [0.9, 1.63, 41.03], [3.28, 2.93, 41.36], [0.12, 2.93, 38.98], [2.43, 4.25, 39.0], [2.43, 1.6, 39.0], [0.04, 5.7, 39.01], [3.06, 5.7, 36.92], [0.91, 4.28, 36.9], [0.91, 1.57, 36.9], [3.29, 2.92, 36.85], [0.14, 2.93, 34.66], [2.36, 4.29, 34.69], [2.36, 1.59, 34.7], [4.78, 5.67, 34.79], [3.02, 5.69, 32.57], [0.74, 4.36, 32.58], [0.82, 1.59, 32.51], [3.17, 2.96, 32.42], [3.88, 3.53, 29.8], [1.44, 3.5, 30.32], [2.43, 1.22, 30.25], [0.0, 5.96, 30.51], [3.04, 0.15, 41.01], [0.9, 15.33, 41.03], [0.9, 12.73, 41.03], [3.28, 14.03, 41.36], [0.12, 14.03, 38.98], [2.43, 15.35, 39.0], [2.43, 12.7, 39.0], [0.04, 0.15, 39.01], [3.06, 0.15, 36.92], [0.91, 15.38, 36.9], [0.91, 12.67, 36.9], [3.29, 14.03, 36.85], [0.29, 14.03, 34.81], [2.4, 15.55, 34.81], [2.4, 12.57, 34.85], [4.79, 0.21, 34.78], [3.06, 0.23, 32.62], [0.91, 15.4, 32.78], [0.96, 12.45, 32.77], [3.26, 14.03, 32.81], [0.22, 13.81, 30.9], [2.4, 15.22, 30.6], [2.47, 12.59, 30.67], [0.03, 16.54, 30.59]], "relaxed_positions_A": [[2.39, 6.71, 6.64], [4.79, 7.31, 6.79], [2.39, 1.1, 7.92], [2.4, 4.09, 8.54], [0.0, 5.97, 8.84], [2.39, 8.3, 9.56], [4.79, 2.88, 10.55], [2.4, 5.6, 11.26], [4.8, 5.61, 11.26], [0.0, 8.2, 12.05], [2.4, 2.77, 12.93], [0.0, 4.83, 13.55], [2.4, 6.9, 14.17], [0.0, 1.47, 15.04], [2.4, 4.14, 15.84], [0.0, 4.14, 15.84], [0.0, 6.82, 16.65], [2.4, 1.39, 17.52], [0.0, 3.45, 18.14], [2.4, 5.52, 18.76], [0.0, 0.09, 19.63], [2.4, 2.76, 20.43], [0.0, 2.76, 20.43], [0.0, 5.44, 21.24], [2.4, 0.01, 22.11], [0.0, 2.07, 22.73], [2.4, 4.17, 23.33], [2.4, 7.16, 24.24], [2.41, 1.37, 25.08], [0.01, 1.7, 25.21], [4.78, 4.17, 25.46], [4.78, 6.96, 26.46], [0.06, 1.02, 27.61], [2.45, 2.77, 28.32], [2.37, 5.8, 28.1], [4.79, 15.04, 6.64], [2.39, 15.64, 6.79], [4.79, 9.43, 7.92], [0.0, 12.42, 8.54], [2.4, 14.29, 8.84], [4.79, 16.62, 9.56], [2.4, 11.21, 10.55], [4.8, 13.93, 11.26], [2.4, 13.94, 11.26], [2.4, 16.52, 12.05], [4.8, 11.1, 12.93], [2.4, 13.16, 13.55], [0.0, 15.22, 14.17], [2.4, 9.8, 15.04], [0.0, 12.47, 15.84], [2.4, 12.47, 15.84], [2.4, 15.14, 16.65], [4.8, 9.72, 17.52], [2.4, 11.78, 18.14], [0.0, 13.84, 18.76], [2.4, 8.42, 19.63], [0.0, 11.09, 20.43], [2.4, 11.09, 20.43], [2.4, 13.76, 21.24], [4.8, 8.33, 22.11], [2.4, 10.4, 22.73], [4.8, 12.49, 23.25], [4.8, 15.36, 24.17], [0.01, 9.62, 25.03], [2.41, 9.74, 25.08], [2.41, 12.38, 25.56], [2.39, 15.35, 26.38], [2.43, 9.39, 27.69], [0.04, 11.36, 27.42], [4.78, 14.2, 28.03], [3.02, 11.26, 41.07], [0.87, 9.79, 41.08], [0.87, 7.18, 41.09], [3.25, 8.49, 41.41], [0.1, 8.48, 39.03], [2.41, 9.81, 39.05], [2.4, 7.16, 39.05], [0.02, 11.26, 39.06], [3.04, 11.26, 36.97], [0.88, 9.84, 36.95], [0.88, 7.13, 36.95], [3.26, 8.48, 36.9], [0.29, 8.44, 34.87], [2.36, 9.94, 34.87], [2.36, 6.97, 34.83], [-0.03, 11.23, 34.89], [3.16, 11.27, 32.79], [0.91, 9.84, 32.74], [0.89, 7.14, 32.76], [3.33, 8.5, 32.84], [0.1, 8.65, 30.6], [2.44, 9.99, 30.76], [2.36, 7.45, 30.68], [0.03, 11.25, 30.06], [3.02, 5.71, 41.07], [0.87, 4.24, 41.08], [0.87, 1.63, 41.09], [3.25, 2.94, 41.41], [0.1, 2.93, 39.03], [2.41, 4.25, 39.05], [2.4, 1.61, 39.05], [0.02, 5.71, 39.06], [3.04, 5.71, 36.97], [0.88, 4.29, 36.95], [0.88, 1.57, 36.95], [3.26, 2.93, 36.9], [0.13, 2.93, 34.71], [2.33, 4.29, 34.74], [2.34, 1.58, 34.74], [4.74, 5.67, 34.82], [2.99, 5.7, 32.58], [0.72, 4.35, 32.59], [0.79, 1.6, 32.52], [3.15, 2.95, 32.5], [3.92, 3.56, 29.89], [1.47, 3.52, 30.36], [2.46, 1.22, 30.26], [0.01, 5.99, 30.54], [3.02, 0.16, 41.07], [0.87, 15.34, 41.08], [0.87, 12.73, 41.09], [3.25, 14.04, 41.41], [0.1, 14.04, 39.03], [2.41, 15.36, 39.05], [2.4, 12.71, 39.05], [0.02, 0.16, 39.06], [3.04, 0.16, 36.97], [0.88, 15.39, 36.95], [0.88, 12.68, 36.95], [3.26, 14.03, 36.9], [0.3, 14.03, 34.85], [2.37, 15.57, 34.84], [2.37, 12.57, 34.89], [4.75, 0.21, 34.81], [3.01, 0.21, 32.61], [0.91, 15.37, 32.81], [0.93, 12.45, 32.79], [3.27, 14.03, 32.84], [0.2, 13.81, 30.9], [2.39, 15.21, 30.62], [2.46, 12.59, 30.71], [0.03, 16.5, 30.61]], "largest_force_eV_per_A": 0.043}, "notes_on_the_results": {"warnings": ["The slab of Sr₄P₂O carries a field, by which its levels are put 0.13 eV lower at the interface than in its middle. The values are less sure for that.", "The joined cell has rearranged, moving an atom of Cu in Cu₃Sn by 1.4 Å, and another search could end elsewhere."]}, "run_times": ["structure search with the learned potential PET-MAD and D3 (142 atoms): 228 s on 16 vCPUs (Intel Xeon).", "r²SCAN+rVV10 potentials and edges of a bulk crystal in our DFT code (7 atoms): 6 s on 16 vCPUs (AMD EPYC).", "HSE06 band edges of a bulk crystal in our DFT code (7 atoms): 9 s on 16 vCPUs (AMD EPYC).", "r²SCAN+rVV10 relaxation of a slab in our DFT code, 5 runs (70 to 142 atoms): 68 to 1,980 s each on 16 vCPUs (AMD EPYC).", "r²SCAN+rVV10 single point of a slab in our DFT code, 5 runs (70 to 142 atoms): 105 to 828 s each on 16 vCPUs (AMD EPYC, Intel Xeon)."]}